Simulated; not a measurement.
{"formula": "Fr2RbGaF6", "space_group": "Fm-3m", "property": "effective masses", "method": {"name": "r²SCAN without spin–orbit coupling or phonons, as the bare bands' conductivity masses, averaged over each edge's carriers at 300 K", "program": "The DFT code and BoltzTraP2 26.3.1"}, "notes": ["The distance to the next band is the least at one k-point, among the states within 0.1 eV of the edge.", "Spin–orbit coupling on its heavy atoms can change the masses markedly.", "Values are capped at 50 mₑ. A heavier mass is only rough, and the interpolation's noise can make it far too light.", "Coordinates of k are in the reciprocal axes of the conventional cell.", "The remaining notes are on the crystal's structure and ground state.", "Nearly all the compounds of Fr from which the hull is built are copies of like elements' compounds, so a missing competing phase is likelier than usual.", "The gap of a halide in r²SCAN is typically 25 to 35% too narrow, by our tests."], "caution": "Some of these results are doubtful; see the notes after them.", "structure": {"cell": {"a": 9.241}, "sites": [["Fr", "8c", 0.25, 0.25, 0.25], ["Rb", "4a", 0, 0, 0], ["Ga", "4b", 0.5, 0.5, 0.5], ["F", "24e", 0.2937, 0, 0]], "relaxed_in": "r²SCAN", "starting_structure": "a guess, made by putting other elements into another crystal's structure, with its cell estimated from like compounds, by learned potentials and a fit to DFT's volumes"}, "values": {"electron_mass_mₑ": 0.4, "electron_density_of_states_mass_mₑ": 0.4, "effective_density_of_conduction_states_at_300_K_per_cm3": 6.3e+18, "conduction_bottom_at": "Γ", "distance_to_the_next_conduction_band_eV": 1.97, "hole_mass_mₑ": 45, "hole_density_of_states_mass_mₑ": "over 50", "valence_top_at": "near k = (0.67, 0.67, 0)", "distance_to_the_next_valence_band_eV": 0.0}, "ground_state": {"method": "r²SCAN", "program": "dft", "energy_above_hull_meV_per_atom": 0, "magnetic_order": "none"}, "notes_on_the_results": {"notes": ["Holes, whose edge lies at a point near k = (0.67, 0.67, 0): 44.7 mₑ in all directions. Their density-of-states mass, with all bands and valleys, is 54 mₑ. At the edge's own wavevector, the next band lies 0.05 eV lower. Among the states within 0.1 eV of the edge, that vertical distance falls to zero."], "on_the_method": {"known_error": "We have no test on bands as narrow as its holes', whose masses depend strongly on the functional, and whose real carriers often hop as small polarons, while in our tests the electrons' masses of 12 semiconductors were 8% off HSE06's."}}, "run_times": {"this_property": ["r²SCAN single point with band energies, 4 runs (10 atoms, 4×4×4 k-mesh): from 3 s (bands at 20 k-points) to 10 s (bands at 2 k-points) on 4 vCPUs, summing to 20 s.", "r²SCAN single point with band energies, 3 runs (10 atoms, 4×4×4 k-mesh): from 6 s (bands at 120 k-points) to 20 s (bands at 320 k-points) on 16 vCPUs, summing to 40 s.", "BoltzTraP2, band interpolation and Boltzmann transport (10 atoms, 10 bands, 126 irreducible k-points): 16 s on 4 vCPUs (AMD EPYC).", "Together these used 13 vCPU-minutes."]}}